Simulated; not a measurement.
{"formula": "ZrMnNi6", "space_group": "P4/mmm", "property": "plasma frequency and Fermi velocity", "method": {"name": "r²SCAN", "program": "The DFT code and BoltzTraP2 26.3.1", "known_error": "In our tests on 28 metals, its plasma frequencies missed the measured ones by 13% in the median and were mostly too high, most of all in the magnets Fe and FeSn, at 1.7 and 2.6 times the measured."}, "notes": ["BoltzTraP2 interpolated the bands from 196 irreducible k-points. The sums over the Fermi surface are at 300 K, without spin–orbit coupling. The plasma frequency is Drude's, unscreened. All electrons are taken to have one mean free path λ, which isn't calculated. Correlations that make electrons heavier are left out.", "These are the figures of the magnetic order that is given, and can change much with that order.", "The remaining notes are on the crystal's structure and ground state.", "r²SCAN can give a metal moments that are too large, or that the real one lacks, and can choose the wrong order."], "values": {"plasma_frequency_eV": 3.46, "rms_fermi_velocity_1e5_m_per_s": 3.29, "resistivity_times_mean_free_path_1e-16_ohm_m2": 17.3, "lowest_plasma_frequency_eV": 2.24, "highest_plasma_frequency_eV": 3.93, "resistivity_times_mean_free_path_along_best_axis_1e-16_ohm_m2": 14.1, "resistivity_times_mean_free_path_along_worst_axis_1e-16_ohm_m2": 32.1, "spin_polarisation_of_current_percent": 26}, "structure": {"cell": {"a": 3.654, "c": 7.232}, "sites": [["Zr", "1a", 0, 0, 0], ["Mn", "1b", 0, 0, 0.5], ["Ni", "1c", 0.5, 0.5, 0], ["Ni", "1d", 0.5, 0.5, 0.5], ["Ni", "4i", 0, 0.5, 0.2622]], "relaxed_in": "r²SCAN", "starting_structure": "a guess, made by putting other elements into a known structure and scaling its cell"}, "ground_state": {"method": "r²SCAN", "program": "dft", "energy_above_hull_meV_per_atom": 46, "magnetic_order": "ferromagnetic"}, "notes_on_the_results": {"notes": ["The plasma frequency is 3.93 eV in the ab plane and 2.24 along c, with a root mean square of 3.46.", "The resistivity times λ is 14.1 × 10⁻¹⁶ Ω m² in the ab plane and 32.1 along c, with a harmonic mean of 17.3.", "The mean plasma frequency is 2.74 eV for the majority spin and 2.11 eV for the minority spin, which add in squares. In these sums the two spins have 0.12 and 0.39 states per eV and atom, with root-mean-square velocities of 5.40 and 2.29 × 10⁵ m/s. With one relaxation time, the current's spin polarisation is 26%, in favour of the majority spin."]}, "run_times": {"this_property": ["r²SCAN single point with band energies, 3 runs (8 atoms, 968 k-points, spin-polarised): from 13 s (bands at 90 k-points) to 30 s (bands at 320 k-points) on 16 vCPUs (AMD EPYC), summing to 61 s.", "BoltzTraP2, band interpolation and Boltzmann transport, 2 runs (8 atoms): 10 s (14 bands, 90 irreducible k-points) and 11 s (15 bands, 196 irreducible k-points) on 4 vCPUs (AMD EPYC).", "Together these used 18 vCPU-minutes."]}}